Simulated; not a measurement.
{"formula": "CrSnSe3", "space_group": "R-3", "property": "orbital make-up of the electronic states", "method": {"name": "r²SCAN+rVV10, with Löwdin's projections of the states", "program": "our DFT code", "known_error": "In our tests on 61 crystals, our DFT code and VASP agreed within 0.05 eV on a centre and 1 point on a share nine times in ten, but another choice of orbitals often changes a share by 10 to 60% of itself, and typically moves a centre by 0.1 eV, or by 0.3 for an early metal's d and 0.7 for a metal's p."}, "notes": ["Our DFT code projects the states on free atoms' orbitals, made orthogonal by Löwdin's method, and our own script averages over energy, so counts and shares are approximate.", "A shell's centre is the mean energy of the middle 80% of its filled states, over all its element's atoms, and its marks are the means around their 10% and 90% points. Its count includes its share of the bonds, so a formally empty shell has one too.", "Energies are from the valence-band top, and states are counted down to −17 eV. A shell may have gaps between its marks, so its centre is a mean and needn't be a level. Weight in a distant band can pull a mark far out, and the centre too.", "The shares of the highest filled and the lowest empty state are means over any states that are degenerate with them. Those within 0.3 eV can differ, since a flatter band nearby can outweigh that state.", "The rest of the states lies in shells that aren't named, such as most elements' outer s, or in no orbital, as between the atoms. Most metals' empty p shells aren't projected on, so their neighbours' counts and shares take in part of that weight.", "These states are calculated without spin–orbit coupling, which would split Se 4p and Sn 5p.", "The remaining notes are on the crystal's structure and ground state.", "Without a U, the gap in r²SCAN+rVV10 of a compound with moments on an open d shell can be several times too narrow.", "r²SCAN+rVV10 can choose the wrong magnetic order, or give one to a crystal that really has none."], "caution": "The crystal's structure or ground state is in some doubt; see the notes after the results.", "structure": {"cell": {"a": 6.547, "c": 19.295}, "sites": [["Cr", "6c", 0, 0, 0.1656], ["Sn", "6c", 0, 0, 0.4301], ["Se", "18f", 0.0039, 0.3922, 0.4165]], "relaxed_in": "r²SCAN+rVV10", "starting_structure": "a guess, made by putting other elements into a structure that a learned potential had relaxed, and scaling its cell"}, "values": {"filled_shells": {"Cr 3d": {"electrons_per_atom": 4.7, "centre_eV": -2.26, "lower_mark_eV": -4.5, "upper_mark_eV": -1.2}, "Sn 5s": {"electrons_per_atom": 1.3, "centre_eV": -7.79, "lower_mark_eV": -13.2, "upper_mark_eV": -3.7}, "Sn 5p": {"electrons_per_atom": 2.2, "centre_eV": null, "lower_mark_eV": null, "upper_mark_eV": -0.7}, "Se 4p": {"electrons_per_atom": 4.5, "centre_eV": -2.9, "lower_mark_eV": -5.3, "upper_mark_eV": -1.0}}, "shares_within_0.3_eV_of_the_valence_band_top_percent": {"Se 4p": 52, "Sn 5p": 32, "Cr 3d": 10, "Sn 5s": 1, "the rest": 4}, "shares_within_0.3_eV_of_the_conduction_band_bottom_percent": {"Cr 3d": 36, "Se 4p": 28, "Sn 5p": 18, "Sn 5s": 10, "the rest": 7}, "shares_of_the_highest_filled_state_percent": {"Se 4p": 58, "Sn 5p": 30, "Cr 3d": 7, "Sn 5s": 1, "the rest": 4}, "shares_of_the_lowest_empty_state_percent": {"Cr 3d": 45, "Se 4p": 28, "Sn 5p": 10, "Sn 5s": 7, "the rest": 10}, "other_spins_edge_below_the_valence_band_top_eV": 0.2, "other_spins_edge_above_the_conduction_band_bottom_eV": 0.19, "top_and_bottom_have_opposite_spins": false}, "ground_state": {"method": "r²SCAN+rVV10", "program": "our DFT code", "energy_above_hull_meV_per_atom": 108, "magnetic_order": "ferromagnetic"}, "notes_on_the_results": {"notes": ["Part of Sn 5p lies far down, among the s bands, which pull its lower mark down to −13.1 eV, and can pull its centre too, which comes out at −4.63 eV, so neither is given as a value.", "The remaining notes are on the crystal's structure and ground state.", "The gap depends on the magnetic order: on the k-points of the final runs in r²SCAN+rVV10, an order with opposed spins at +6.7 meV per Cr has a gap about 0.3 eV wider than the given order's."]}, "run_times": {"this_property": ["Our DFT code, r²SCAN+rVV10 single point with density of states (10 atoms, 6×6×6 k-mesh, 10×10×10 k-mesh for the density of states, spin-polarised): 61 s on 16 vCPUs (AMD EPYC)."]}}